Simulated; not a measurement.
{"formula": "RhSi3P3", "space_group": "P2_1", "property": "elastic stiffness", "method": {"name": "r²SCAN, from the stresses under strains of about 1% with the atoms relaxed, at 0 K", "program": "dft", "known_error": "In our tests of r²SCAN on semiconductors and insulators without moments, the bulk modulus was typically 6% from the measured one (167 crystals), and the shear modulus 4%, mostly too high (57)."}, "notes": ["The constants are the independent ones, in Voigt's notation, with x along a and y in the plane of a and b.", "The first three moduli are a polycrystal's, as Hill's means of Reuss's and Voigt's bounds, and they give the sound speeds and the Debye temperature. The hydrostatic bulk modulus is a single crystal's, in the limit of zero pressure. The minimum conductivity is Cahill's estimate of what vibrations alone would carry in the same solid fully disordered, at high temperature, and isn't the crystal's.", "An elastically stable crystal can still have unstable vibrations.", "The remaining notes are on the crystal's structure and ground state.", "The gap in r²SCAN is typically 20 to 30% too narrow, by our tests."], "caution": "The crystal's structure or ground state is in some doubt; see the notes after the results.", "structure": {"cell": {"a": 6.065, "b": 5.865, "c": 13.061, "beta": 90.02}, "sites": [["Rh", "2a", 0.012, 0, 0.3795], ["Rh", "2a", 0.4849, 0.0705, 0.8796], ["Si", "2a", 0.0626, 0.531, 0.9299], ["Si", "2a", 0.0849, 0.3751, 0.4515], ["Si", "2a", 0.1604, 0.5019, 0.1821], ["Si", "2a", 0.3739, 0.9655, 0.715], ["Si", "2a", 0.3719, 0.9456, 0.4279], ["Si", "2a", 0.4683, 0.9487, 0.1727], ["P", "2a", 0.0305, 0.1123, 0.6747], ["P", "2a", 0.1133, 0.1436, 0.9267], ["P", "2a", 0.1304, 0.1136, 0.2111], ["P", "2a", 0.3589, 0.5785, 0.6814], ["P", "2a", 0.4034, 0.6869, 0.9476], ["P", "2a", 0.4386, 0.5535, 0.4301]], "relaxed_in": "r²SCAN", "starting_structure": "a guess, made by putting other elements into another crystal's structure, and relaxing or resizing it with learned potentials"}, "values": {"bulk_modulus_GPa": 132, "shear_modulus_GPa": 91.9, "young_modulus_GPa": 224, "poisson_ratio": 0.22, "elastically_stable": true, "elastic_constants_GPa": {"C11": 280, "C12": 38.6, "C13": 69.8, "C22": 298, "C23": 53.4, "C33": 285, "C44": 78.3, "C55": 97.4, "C66": 63.7, "C15": -2.3, "C25": -2.6, "C35": -1.0, "C46": -2.2}, "density_g_per_cm3": 4.0, "hydrostatic_bulk_modulus_GPa": 132, "bulk_modulus_bounds_GPa": [132, 132], "shear_modulus_bounds_GPa": [89.2, 94.6], "universal_anisotropy_index": 0.31, "bulk_over_shear_modulus": 1.43, "young_moduli_along_x_y_z_GPa": [261, 286, 261], "linear_compressibilities_along_x_y_z_per_TPa": [2.62, 2.59, 2.39], "longitudinal_sound_speed_km_per_s": 7.97, "transverse_sound_speed_km_per_s": 4.79, "mean_sound_speed_km_per_s": 5.3, "debye_temperature_K": 619, "minimum_lattice_thermal_conductivity_W_per_m_K": 1.5}, "ground_state": {"method": "r²SCAN", "program": "dft", "energy_above_hull_meV_per_atom": 26, "magnetic_order": "none"}, "notes_on_the_results": {"notes": ["The remaining notes are on the crystal's structure and ground state.", "The crystal lies 26 meV per atom above another structure of this formula, one from our own calculations in space group Cm."]}, "run_times": {"this_property": ["r²SCAN relaxation in a fixed cell for the elastic constants, 9 runs (28 atoms, 50 k-points): from 24 s (4 steps) to 55 s (5 steps) on 16 vCPUs (AMD EPYC), summing to 5.2 min."]}}